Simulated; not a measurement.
{"series": "Local modes of N_O–N_O(0) across hosts", "what_changes": "the host", "about": "These values are gathered from the members' own records, and the series may have further members that aren't given here. A pair of members is compared in the methods that have both. The methods disagree on it if two put it in opposite orders, each by more than any stated margin, and it's otherwise too close to tell if one is within that margin. Signs are counted likewise. A percentage is null where the mean size is within the margin. Agreement between methods doesn't show that they're right.", "quantities": [{"quantity": "the harmonic wavenumber of the highest local vibrational mode of the defect's light atoms and their neighbours, in cm⁻¹", "methods_and_checks": ["Plane-wave PAW DFT in VASP, by finite displacements, in cells of 64 to 224 sites. Each method relaxes the defect itself, on one fixed lattice. A mode counts as local only outside the host's phonon bands, so a defect with none may still vibrate faster than one whose mode lies in a gap between them. Another method's value is for the mode that is highest in r²SCAN, though it may not be that method's own highest. It's r²SCAN's value times their ratio, which may be from a smaller cell or fewer k-points. A small v is a vacancy. For modes of heavier atoms, r²SCAN passed a check against 45 measured lines in semiconductors, with none in an oxide. It found no mode for one. Its harmonic values of the rest were 2.0% off on average and 9% at worst, and its changes between defects in one host were 8% off, with the right sign in 269 of the 270 that were over 3%. HSE06 was about 2% off, and PBEsol and RPBE 3 to 4% too low."], "members": [{"member": "rhombohedral LaAlO₃", "note": "In r²SCAN it lies 7% above the host's phonon bands. The light atom with the largest share is N (17%), which is nearest to N at 1.65 Å and Al at 1.86 Å.", "r²SCAN": 820.0, "HSE06": 827.0, "PBEsol": 804.0, "RPBE": 810.0}, {"member": "α-Al₂O₃", "note": "In r²SCAN it lies 3% above the host's phonon bands, but so near them that the longest longitudinal optical waves, which the cell lacks, may reach it. The light atom with the largest share is N (48%), which is nearest to N at 1.71 Å and Al at 1.81 Å.", "r²SCAN": 905.0, "HSE06": 910.0, "PBEsol": 891.0, "RPBE": 898.0}, {"member": "β-Ga₂O₃", "note": "In r²SCAN no such mode was found."}], "agreement": {"margin": 10.0, "all methods": {"on_each_member's_sign": {"agree": 2, "disagree": 0}, "on_each_pair's_order": {"agree": 1, "disagree": 0}}, "HSE06 against r²SCAN": {"on_each_member's_sign": {"agree": 2, "disagree": 0}, "on_each_pair's_order": {"agree": 1, "disagree": 0}, "mean_difference": 6.0, "mean_absolute_difference_as_percent_of_the_mean_size": 0.7, "mean_absolute_difference_in_changes_between_members_as_percent_of_their_mean_size": 2.4}, "PBEsol against r²SCAN": {"on_each_member's_sign": {"agree": 2, "disagree": 0}, "on_each_pair's_order": {"agree": 1, "disagree": 0}, "mean_difference": -15.0, "mean_absolute_difference_as_percent_of_the_mean_size": 1.7, "mean_absolute_difference_in_changes_between_members_as_percent_of_their_mean_size": 2.4}, "RPBE against r²SCAN": {"on_each_member's_sign": {"agree": 2, "disagree": 0}, "on_each_pair's_order": {"agree": 1, "disagree": 0}, "mean_difference": -8.5, "mean_absolute_difference_as_percent_of_the_mean_size": 1.0, "mean_absolute_difference_in_changes_between_members_as_percent_of_their_mean_size": 3.5}}}]}